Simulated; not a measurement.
{"formula": "Ni8RhS8", "space_group": "Fm-3m", "property": "plasma frequency and Fermi velocity", "method": {"name": "r²SCAN", "program": "The DFT code and BoltzTraP2 26.3.1", "known_error": "In our tests on 28 metals, its plasma frequencies missed the measured ones by 13% in the median and were mostly too high, most of all in the magnets Fe and FeSn, at 1.7 and 2.6 times the measured."}, "notes": ["BoltzTraP2 interpolated the bands from 45 irreducible k-points. The sums over the Fermi surface are at 300 K, without spin–orbit coupling. The plasma frequency is Drude's, unscreened. All electrons are taken to have one mean free path λ, which isn't calculated. Correlations that make electrons heavier are left out.", "These are the figures of the magnetic order that is given, and can change much with that order."], "caution": "The crystal's structure or ground state is in some doubt; see the notes after the results.", "structure": {"cell": {"a": 9.997}, "sites": [["Ni", "32f", 0.373, 0.373, 0.373], ["Rh", "4a", 0, 0, 0], ["S", "8c", 0.25, 0.25, 0.25], ["S", "24e", 0.2426, 0, 0]], "relaxed_in": "r²SCAN", "starting_structure": "a guess, made by putting other elements into another crystal's structure, and relaxing or resizing it with learned potentials"}, "values": {"plasma_frequency_eV": 2.6, "rms_fermi_velocity_1e5_m_per_s": 2.27, "resistivity_times_mean_free_path_1e-16_ohm_m2": 18.1, "spin_polarisation_of_current_percent": 29}, "ground_state": {"method": "r²SCAN", "program": "dft", "energy_above_hull_meV_per_atom": 0, "magnetic_order": "ferromagnetic", "kind_of_order_is_decided_in_this_method": false}, "notes_on_the_results": {"notes": ["The mean plasma frequency is 2.08 eV for the majority spin and 1.55 eV for the minority spin, which add in squares. In these sums the two spins have 0.57 and 0.16 states per eV and atom, with root-mean-square velocities of 2.06 and 2.87 × 10⁵ m/s. With one relaxation time, the current's spin polarisation is 29%, in favour of the majority spin.", "The remaining notes are on the crystal's structure and ground state.", "The magnetic order is undecided, since the lowest states are too close to rank with confidence. DFT often gives a metal weak moments that the real one lacks, so this one's may not be real."]}, "run_times": {"this_property": ["r²SCAN single point with band energies, 3 runs (17 atoms, 432 k-points, spin-polarised): from 17 s (bands at 20 k-points) to 67 s (bands at 320 k-points) on 16 vCPUs (AMD EPYC), summing to 1.7 min.", "BoltzTraP2, band interpolation and Boltzmann transport, 2 runs (17 atoms, 19 bands): 6 s (20 irreducible k-points) and 6 s (45 irreducible k-points) on 4 vCPUs (AMD EPYC).", "Together these used 28 vCPU-minutes."]}}